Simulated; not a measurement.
{"series": "The ideal strength of diamond-cubic crystals in biaxial tension in (1 1 1)", "what_changes": "the crystal", "about": "These values are gathered from the members' own records, and the series may have further members that aren't given here. A pair of members is compared in the methods that have both. The methods disagree on it if two put it in opposite orders, each by more than any stated margin, and it's otherwise too close to tell if one is within that margin. Signs are counted likewise. A percentage is null where the mean size is within the margin. Agreement between methods doesn't show that they're right.", "quantities": [{"quantity": "the peak stress, in GPa", "methods_and_checks": ["The ideal strength is the first peak of the true stress against the engineering strain, along a path that keeps the cell's periodicity and the symmetry that the load leaves. It is an upper bound for a crystal with no defects, and real ones usually fail far below it. Each functional followed its own path in VASP 6.6.1 (a patched build), but any value of HSE06's is an estimate from a single point. Values of this sort haven't been checked against measurements."], "members": [{"member": "diamond-cubic C", "r2SCAN": 98.4, "PBEsol": 99.0, "RPBE": 89.9, "HSE06": 105.9}, {"member": "diamond-cubic Si", "r2SCAN": 18.7, "PBEsol": 17.9, "RPBE": 16.0, "HSE06": 19.6}, {"member": "diamond-cubic Ge", "r2SCAN": 12.7, "PBEsol": 12.1, "RPBE": 9.69, "HSE06": 13.0}], "agreement": {"margin": 0.2, "all methods": {"on_each_member's_sign": {"agree": 3, "disagree": 0}, "on_each_pair's_order": {"agree": 3, "disagree": 0}}, "PBEsol against r2SCAN": {"on_each_member's_sign": {"agree": 3, "disagree": 0}, "on_each_pair's_order": {"agree": 3, "disagree": 0}, "mean_difference": -0.267, "mean_absolute_difference_as_percent_of_the_mean_size": 1.5, "mean_absolute_difference_in_changes_between_members_as_percent_of_their_mean_size": 1.6}, "RPBE against r2SCAN": {"on_each_member's_sign": {"agree": 3, "disagree": 0}, "on_each_pair's_order": {"agree": 3, "disagree": 0}, "mean_difference": -4.74, "mean_absolute_difference_as_percent_of_the_mean_size": 10.9, "mean_absolute_difference_in_changes_between_members_as_percent_of_their_mean_size": 6.8}, "HSE06 against r2SCAN": {"on_each_member's_sign": {"agree": 3, "disagree": 0}, "on_each_pair's_order": {"agree": 3, "disagree": 0}, "mean_difference": 2.9, "mean_absolute_difference_as_percent_of_the_mean_size": 6.7, "mean_absolute_difference_in_changes_between_members_as_percent_of_their_mean_size": 8.4}}}, {"quantity": "the strain at the peak, in per cent", "methods_and_checks": ["The ideal strength is the first peak of the true stress against the engineering strain, along a path that keeps the cell's periodicity and the symmetry that the load leaves. It is an upper bound for a crystal with no defects, and real ones usually fail far below it. Each functional followed its own path in VASP 6.6.1 (a patched build), but any value of HSE06's is an estimate from a single point. Values of this sort haven't been checked against measurements."], "members": [{"member": "diamond-cubic C", "r2SCAN": 20.0, "PBEsol": 20.0, "RPBE": 20.0}, {"member": "diamond-cubic Si", "r2SCAN": 18.0, "PBEsol": 20.0, "RPBE": 18.0}, {"member": "diamond-cubic Ge", "r2SCAN": 18.0, "PBEsol": 20.0, "RPBE": 18.0}], "agreement": {"margin": 2.0, "all methods": {"on_each_member's_sign": {"agree": 3, "disagree": 0}, "on_each_pair's_order": {"agree": 0, "disagree": 0, "too_close_to_tell": 3}}, "PBEsol against r2SCAN": {"on_each_member's_sign": {"agree": 3, "disagree": 0}, "on_each_pair's_order": {"agree": 0, "disagree": 0, "too_close_to_tell": 3}, "mean_difference": 1.33, "mean_absolute_difference_as_percent_of_the_mean_size": 7.1, "mean_absolute_difference_in_changes_between_members_as_percent_of_their_mean_size": null}, "RPBE against r2SCAN": {"on_each_member's_sign": {"agree": 3, "disagree": 0}, "on_each_pair's_order": {"agree": 0, "disagree": 0, "too_close_to_tell": 3}, "mean_difference": 0.0, "mean_absolute_difference_as_percent_of_the_mean_size": 0.0, "mean_absolute_difference_in_changes_between_members_as_percent_of_their_mean_size": null}}}]}